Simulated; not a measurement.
{"material": "P4₃2₁2 ZnP₂(001) on P-3m1 TiS₂(0001)", "family": "junctions of semiconductors and insulators", "design": {"substrate": "TiS2", "film": "ZnP2", "fit": 1}, "method": "One abrupt interface between two stoichiometric slabs in vacuum, at 0 K, with the film strained to the substrate. Indices are on the axes of each space group's standard setting. Each crystal was relaxed beforehand in r²SCAN+rVV10 in VASP. The learned potential PET-MAD ranked its faces and endings, and with D3 chose the arrangement, and but for magnetic metals and some other magnets set the film's thinning and inner displacements and each slab's far face, which DFT holds as they are. r²SCAN+rVV10 in our DFT code (PAW, 480 eV, dipole correction) relaxed up to 6 Å on each side of the interface, and the same atoms of each slab alone, for up to three pairs of endings. The values are those of the pair with the highest work of separation less the cost of its two cuts, which is the potential's less what the bare slabs gain in DFT. Band edges are those of the unstrained bulk crystals in HSE06, plus any spin–orbit shift from r²SCAN in VASP, lined up by the atoms' potentials in each slab's middle, and followed to the interface along any field there.", "check_against_measurements": {"summary": "The valence offsets were compared with published measurements on 103 pairs, whatever face was measured, and the conduction offsets on 40, many of them derived from measured gaps. They were 0.91 and 0.93 eV off (root mean square). Half of the valence offsets were within 0.38 eV, but 19 missed by over 1 eV, and the worst by 3.9 eV. Sorted afterwards, those with a face that is said to be made neutral by a partly filled plane, or with a warning of a field, did no better than predicting no change, and those with a gap of over 6 eV were about 1.2 eV off. The work and the dipole are unchecked. About a fifth of the library was added after this comparison: most of its magnets, ordered alloys and semimetals, every crystal of over 24 atoms, and those with Pr, Nd or a noble gas.", "properties": {"valence offset": {"bar": "missed, with a mean error in a change of 0.92 eV, against a bar of 0.35 and 1.76 for predicting no change", "least_change_taken_as_resolved": "0.95 eV"}, "conduction offset": {"bar": "missed, with a mean error in a change of 0.70 eV, against a bar of 0.35 and 1.42 for predicting no change", "least_change_taken_as_resolved": "0.95 eV"}}}, "warnings": ["Nothing tests how far the two crystals would react in time, or whether this interface could be grown. Other faces, endings or oxygen contents can give very different values."], "caution": "Some of these results are doubtful; see the notes after them.", "substrate": {"formula": "TiS2", "space_group": "P-3m1", "lattice_lengths_A": [3.412, 3.412, 5.724], "face": "(0001)", "cells_in_the_ending": 1, "outer_planes_before_relaxing": "S, Ti at 1.4 Å, S at 2.8 Å", "on_the_relaxed_bare_face": "each element's outermost atom lies at a depth of 0.0 Å for S and 1.4 Å for Ti", "hse06_gap_eV": 0.61, "r2scan_rvv10_gap_without_spin_orbit_coupling_eV": 0.12, "spin_orbit_coupling_included": false, "bare_ionisation_energy_eV": 6.28, "bare_electron_affinity_eV": 5.67}, "film": {"formula": "ZnP2", "space_group": "P4_32_12", "lattice_lengths_A": [5.037, 5.037, 18.366], "face": "(001)", "cells_in_the_ending": 1, "outer_planes_before_relaxing": "ZnP, P₂ at 1.4 Å, ZnP at 2.7 Å", "on_the_relaxed_bare_face": "each element's outermost atom lies at a depth of 0.0 Å for P and 0.4 Å for Zn", "note": "The lattice lengths are the unstrained crystal's, and the bare levels the strained film's.", "hse06_gap_eV": 2.12, "r2scan_rvv10_gap_without_spin_orbit_coupling_eV": 1.59, "spin_orbit_coupling_included": true, "bare_ionisation_energy_eV": 5.35, "bare_electron_affinity_eV": 3.22}, "fit": "5 cells of ZnP₂(001) on 12 of TiS₂(0001), with [110] along [11-20], in 121.0 Å² and 264 atoms; the film is strained by −0.4% and −4.2% in the plane and +1.8% along its normal", "values": {"valence_offset_eV": -0.3, "conduction_offset_eV": 1.22, "work_of_separation_J_per_m2": 0.42, "shortest_distance_across_A": 2.37, "interface_dipole_eV": -1.23, "alignment": "straddling (type I), with the lower conduction edge in TiS₂ and the higher valence edge in TiS₂"}, "standard_errors": {}, "definitions": {"valence_offset_eV": "The film's valence edge less the substrate's.", "conduction_offset_eV": "The film's conduction edge less the substrate's.", "work_of_separation_J_per_m2": "The energy to part the interface into two relaxed slabs, with the film still strained.", "shortest_distance_across_A": "The shortest distance between an atom of the substrate and one of the film.", "interface_dipole_eV": "How far joining raises the film's levels against the substrate's, from where a common vacuum level puts them."}, "search": ["the learned potential PET-MAD, with D3's dispersion, relaxed 32 placings, and has a work of separation of 0.66 J/m² for this one", "TiS₂ ends, before relaxing and in one cell of its face, in S, Ti at 1.4 Å, S at 2.8 Å", "ZnP₂ ends, before relaxing and in one cell of its face, in ZnP, P₂ at 1.4 Å, ZnP at 2.7 Å", "ZnP₂ is chiral, and the search may have laid it in either hand"], "other_endings": [], "bonding": "shortest distance across 2.37 Å (Zn–S, the film's atom first); contacts within 1.17 times their covalent radii and 0.7 Å of both atoms' shortest: Zn–S 3.3 per nm² at 2.37–2.61 Å", "structure": {"cell_A": [[6.824, 0.0, 0.0], [-3.412, 17.73, 0.0], [0.0, 0.0, 53.76]], "symbols": "S Ti S S Ti S S Ti S S Ti S S Ti S S Ti S S Ti S S Ti S S Ti S S Ti S S Ti S S Ti S S Ti S S Ti S S Ti S S Ti S S Ti S S Ti S S Ti S S Ti S S Ti S S Ti S S Ti S S Ti S S Ti S S Ti S S Ti S S Ti S S Ti S S Ti S S Ti S S Ti S S Ti S S Ti S S Ti S S Ti S S Ti S S Ti S S Ti S S Ti S S Ti S S Ti S S Ti S S Ti S S Ti S S Ti S S Ti S S Ti S Zn P P P P Zn Zn P P P P Zn Zn P P P P Zn Zn P P P P Zn Zn P P P P Zn Zn P P P P Zn Zn P P P P Zn Zn P P P P Zn Zn P P P P Zn Zn P P P P Zn Zn P P P P Zn Zn P P P P Zn Zn P P P P Zn Zn P P P P Zn Zn P P P P Zn Zn P P P P Zn Zn P P P P Zn Zn P P P P Zn Zn P P P P Zn Zn P P P P Zn", "substrate_atoms": 144, "positions_from_the_learned_potential_A": [[1.7, 0.98, 7.33], [3.41, 17.72, 8.74], [-0.0, 1.97, 10.15], [1.71, 0.98, 13.06], [0.0, 0.0, 14.46], [-0.0, 1.97, 15.87], [1.71, 0.98, 18.78], [0.0, 0.0, 20.19], [-0.0, 1.97, 21.59], [1.73, 0.96, 24.43], [0.03, 0.04, 25.86], [0.04, 1.96, 27.28], [5.12, 0.98, 7.33], [-0.0, 17.72, 8.74], [3.41, 1.97, 10.15], [5.12, 0.98, 13.06], [3.41, -0.0, 14.46], [3.41, 1.97, 15.87], [5.12, 0.98, 18.78], [3.41, -0.0, 20.19], [3.41, 1.97, 21.59], [5.11, 1.0, 24.52], [-0.04, 17.72, 25.88], [3.33, 1.98, 27.3], [3.41, 3.93, 7.33], [1.7, 2.94, 8.74], [1.7, 4.92, 10.15], [3.41, 3.94, 13.06], [1.71, 2.96, 14.46], [1.71, 4.93, 15.87], [3.41, 3.94, 18.78], [1.71, 2.96, 20.19], [1.71, 4.93, 21.59], [3.47, 3.93, 24.48], [1.69, 2.98, 25.75], [1.72, 4.89, 27.21], [1.7, 6.89, 7.33], [-0.0, 5.9, 8.74], [-0.0, 7.88, 10.15], [1.71, 6.9, 13.06], [-0.0, 5.91, 14.46], [-0.0, 7.88, 15.87], [1.71, 6.9, 18.78], [-0.0, 5.91, 20.19], [-0.0, 7.88, 21.59], [1.74, 6.9, 24.47], [0.03, 5.94, 25.83], [-0.0, 7.86, 27.31], [-0.0, 9.84, 7.33], [5.11, 8.85, 8.74], [-1.71, 10.83, 10.15], [-0.0, 9.85, 13.06], [-1.71, 8.87, 14.46], [-1.71, 10.84, 15.87], [-0.0, 9.85, 18.78], [-1.71, 8.87, 20.19], [-1.71, 10.84, 21.59], [0.04, 9.85, 24.5], [-1.7, 8.85, 25.84], [-1.68, 10.83, 27.28], [-0.0, 3.93, 7.33], [5.11, 2.94, 8.74], [5.12, 4.92, 10.15], [-0.0, 3.94, 13.06], [5.12, 2.96, 14.46], [5.12, 4.93, 15.87], [-0.0, 3.94, 18.78], [5.12, 2.96, 20.19], [5.12, 4.93, 21.59], [-0.05, 3.95, 24.45], [5.16, 2.94, 25.92], [5.17, 4.98, 27.39], [5.12, 6.89, 7.33], [3.41, 5.9, 8.74], [3.41, 7.88, 10.15], [5.12, 6.9, 13.06], [3.41, 5.91, 14.46], [3.41, 7.88, 15.87], [5.12, 6.9, 18.78], [3.41, 5.91, 20.19], [3.41, 7.88, 21.59], [5.13, 6.89, 24.46], [3.42, 5.91, 25.87], [3.44, 7.85, 27.32], [3.41, 9.84, 7.33], [1.7, 8.85, 8.74], [1.7, 10.83, 10.15], [3.41, 9.85, 13.06], [1.71, 8.87, 14.46], [1.71, 10.84, 15.87], [3.41, 9.85, 18.78], [1.71, 8.87, 20.19], [1.71, 10.84, 21.59], [3.41, 9.86, 24.5], [1.74, 8.82, 25.91], [1.76, 10.76, 27.44], [1.7, 12.8, 7.33], [-0.0, 11.81, 8.74], [-0.0, 13.79, 10.15], [1.71, 12.81, 13.06], [-0.0, 11.82, 14.46], [-0.0, 13.79, 15.87], [1.71, 12.81, 18.78], [-0.0, 11.82, 20.19], [-0.0, 13.79, 21.59], [1.71, 12.79, 24.56], [-0.02, 11.78, 25.91], [-0.1, 13.78, 27.34], [-0.0, 15.75, 7.33], [-1.71, 14.76, 8.74], [-1.71, 16.74, 10.15], [-0.0, 15.76, 13.06], [-1.71, 14.78, 14.46], [-1.71, 16.75, 15.87], [-0.0, 15.76, 18.78], [-1.71, 14.78, 20.19], [-1.71, 16.75, 21.59], [0.06, 15.74, 24.53], [-1.72, 14.79, 25.8], [-1.69, 16.75, 27.22], [-1.71, 12.8, 7.33], [3.41, 11.81, 8.74], [3.41, 13.79, 10.15], [-1.71, 12.81, 13.06], [3.41, 11.82, 14.46], [3.41, 13.79, 15.87], [-1.71, 12.81, 18.78], [3.41, 11.82, 20.19], [3.41, 13.79, 21.59], [-1.68, 12.78, 24.48], [3.44, 11.81, 25.91], [3.45, 13.79, 27.33], [3.41, 15.75, 7.33], [1.7, 14.76, 8.74], [1.7, 16.74, 10.15], [3.41, 15.76, 13.06], [1.71, 14.78, 14.46], [1.71, 16.75, 15.87], [3.41, 15.76, 18.78], [1.71, 14.78, 20.19], [1.71, 16.75, 21.59], [3.35, 15.75, 24.5], [1.77, 14.72, 25.97], [1.75, 16.75, 27.41], [-0.56, 16.79, 46.04], [1.73, 2.59, 46.43], [1.96, 0.92, 45.06], [5.38, 0.74, 45.02], [0.27, 0.34, 43.79], [3.68, 1.52, 43.61], [0.17, 1.51, 41.8], [3.59, 0.34, 41.61], [5.28, 0.82, 40.37], [1.88, 0.85, 40.35], [2.33, 2.58, 39.16], [-2.16, 16.79, 38.98], [1.24, 2.51, 37.11], [-1.09, 16.7, 36.91], [1.87, 0.72, 35.73], [5.28, 0.74, 35.7], [3.58, 1.21, 34.47], [0.18, 0.04, 34.27], [3.68, 0.01, 32.46], [0.31, 1.22, 32.29], [5.39, 0.81, 31.1], [1.99, 0.66, 30.97], [-1.97, 16.67, 29.82], [2.79, 2.48, 29.64], [2.86, 6.15, 46.04], [1.73, 9.68, 46.43], [1.96, 8.01, 45.06], [-1.45, 7.83, 45.02], [0.27, 7.43, 43.79], [3.68, 8.61, 43.61], [0.17, 8.61, 41.8], [3.59, 7.43, 41.61], [5.28, 7.91, 40.37], [1.88, 7.95, 40.35], [2.33, 9.68, 39.16], [1.25, 6.15, 38.98], [1.24, 9.6, 37.11], [2.32, 6.06, 36.91], [1.87, 7.81, 35.73], [5.28, 7.83, 35.7], [3.58, 8.3, 34.46], [0.16, 7.14, 34.26], [3.55, 7.14, 32.42], [0.12, 8.28, 32.25], [5.25, 7.82, 30.99], [1.84, 7.81, 30.98], [1.53, 6.1, 29.72], [2.53, 9.69, 29.62], [6.27, 2.61, 46.04], [5.14, 6.14, 46.43], [5.37, 4.47, 45.06], [1.96, 4.29, 45.02], [3.68, 3.88, 43.79], [0.27, 5.07, 43.61], [3.58, 5.06, 41.8], [0.18, 3.89, 41.61], [1.87, 4.36, 40.37], [5.29, 4.4, 40.35], [-1.08, 6.13, 39.16], [4.67, 2.6, 38.98], [4.65, 6.05, 37.11], [5.73, 2.52, 36.91], [5.28, 4.26, 35.73], [1.87, 4.29, 35.7], [0.18, 4.76, 34.47], [3.57, 3.59, 34.27], [0.3, 3.58, 32.46], [3.56, 4.78, 32.28], [1.94, 4.3, 30.94], [5.36, 4.28, 31.15], [5.12, 2.59, 29.88], [-0.85, 5.98, 29.59], [2.86, 13.25, 46.04], [1.73, 16.78, 46.43], [1.96, 15.11, 45.06], [-1.45, 14.93, 45.02], [0.27, 14.52, 43.79], [3.68, 15.71, 43.61], [0.17, 15.7, 41.8], [3.59, 14.53, 41.61], [-1.55, 15.0, 40.37], [1.88, 15.04, 40.35], [2.33, 16.77, 39.16], [1.25, 13.24, 38.98], [1.24, 16.69, 37.11], [2.32, 13.16, 36.91], [1.87, 14.9, 35.73], [-1.55, 14.93, 35.7], [3.59, 15.4, 34.47], [0.16, 14.21, 34.28], [3.67, 14.2, 32.47], [0.22, 15.39, 32.3], [-1.45, 14.92, 31.03], [1.95, 14.86, 31.06], [1.68, 13.1, 29.87], [2.48, 16.71, 29.68], [-0.56, 9.7, 46.04], [-1.69, 13.23, 46.43], [-1.45, 11.56, 45.06], [1.96, 11.38, 45.02], [3.68, 10.97, 43.79], [0.27, 12.16, 43.61], [3.58, 12.15, 41.8], [0.18, 10.98, 41.61], [1.87, 11.45, 40.37], [-1.54, 11.49, 40.35], [-1.08, 13.22, 39.16], [4.67, 9.69, 38.98], [-2.17, 13.15, 37.11], [-1.09, 9.61, 36.91], [-1.55, 11.36, 35.73], [1.87, 11.38, 35.7], [0.16, 11.84, 34.46], [3.59, 10.67, 34.28], [0.2, 10.63, 32.46], [3.72, 11.85, 32.31], [1.96, 11.41, 31.18], [-1.45, 11.3, 30.95], [4.9, 9.59, 29.75], [-0.65, 13.15, 29.66]], "relaxed_positions_A": [[1.7, 0.98, 7.33], [3.41, 17.72, 8.74], [-0.0, 1.97, 10.15], [1.71, 0.98, 13.06], [0.0, 0.0, 14.46], [0.0, 1.97, 15.87], [1.71, 0.98, 18.78], [0.0, 0.0, 20.19], [0.0, 1.97, 21.59], [1.73, 0.95, 24.47], [0.05, 0.04, 25.93], [0.04, 1.99, 27.29], [5.12, 0.98, 7.33], [-0.0, 17.72, 8.74], [3.41, 1.97, 10.15], [5.12, 0.98, 13.06], [3.41, 0.0, 14.46], [3.41, 1.97, 15.87], [5.12, 0.98, 18.78], [3.41, 0.0, 20.19], [3.41, 1.97, 21.59], [5.12, 0.95, 24.54], [-0.02, 17.71, 25.92], [3.34, 2.0, 27.29], [3.41, 3.93, 7.33], [1.7, 2.94, 8.74], [1.7, 4.92, 10.15], [3.41, 3.94, 13.06], [1.71, 2.96, 14.46], [1.71, 4.93, 15.87], [3.41, 3.94, 18.78], [1.71, 2.96, 20.19], [1.71, 4.93, 21.59], [3.47, 3.91, 24.46], [1.7, 2.96, 25.78], [1.74, 4.92, 27.18], [1.7, 6.89, 7.33], [-0.0, 5.9, 8.74], [-0.0, 7.88, 10.15], [1.71, 6.9, 13.06], [0.0, 5.91, 14.46], [0.0, 7.88, 15.87], [1.71, 6.9, 18.78], [0.0, 5.91, 20.19], [0.0, 7.88, 21.59], [1.74, 6.9, 24.44], [0.03, 5.92, 25.81], [0.01, 7.85, 27.27], [-0.0, 9.84, 7.33], [5.11, 8.85, 8.74], [-1.71, 10.83, 10.15], [0.0, 9.85, 13.06], [-1.71, 8.87, 14.46], [-1.71, 10.84, 15.87], [0.0, 9.85, 18.78], [-1.71, 8.87, 20.19], [-1.71, 10.84, 21.59], [0.04, 9.85, 24.49], [-1.68, 8.82, 25.82], [-1.66, 10.78, 27.28], [-0.0, 3.93, 7.33], [5.11, 2.94, 8.74], [5.12, 4.92, 10.15], [0.0, 3.94, 13.06], [5.12, 2.96, 14.46], [5.12, 4.93, 15.87], [0.0, 3.94, 18.78], [5.12, 2.96, 20.19], [5.12, 4.93, 21.59], [-0.04, 3.92, 24.44], [5.15, 2.93, 25.88], [5.17, 4.97, 27.34], [5.12, 6.89, 7.33], [3.41, 5.9, 8.74], [3.41, 7.88, 10.15], [5.12, 6.9, 13.06], [3.41, 5.91, 14.46], [3.41, 7.88, 15.87], [5.12, 6.9, 18.78], [3.41, 5.91, 20.19], [3.41, 7.88, 21.59], [5.15, 6.88, 24.42], [3.42, 5.9, 25.81], [3.45, 7.83, 27.27], [3.41, 9.84, 7.33], [1.7, 8.85, 8.74], [1.7, 10.83, 10.15], [3.41, 9.85, 13.06], [1.71, 8.87, 14.46], [1.71, 10.84, 15.87], [3.41, 9.85, 18.78], [1.71, 8.87, 20.19], [1.71, 10.84, 21.59], [3.42, 9.87, 24.49], [1.75, 8.84, 25.86], [1.76, 10.74, 27.42], [1.7, 12.8, 7.33], [-0.0, 11.81, 8.74], [-0.0, 13.79, 10.15], [1.71, 12.81, 13.06], [0.0, 11.82, 14.46], [0.0, 13.79, 15.87], [1.71, 12.81, 18.78], [0.0, 11.82, 20.19], [0.0, 13.79, 21.59], [1.72, 12.78, 24.56], [-0.02, 11.78, 25.91], [-0.07, 13.75, 27.34], [-0.0, 15.75, 7.33], [-1.71, 14.76, 8.74], [-1.71, 16.74, 10.15], [0.0, 15.76, 13.06], [-1.71, 14.78, 14.46], [-1.71, 16.75, 15.87], [0.0, 15.76, 18.78], [-1.71, 14.78, 20.19], [-1.71, 16.75, 21.59], [0.04, 15.73, 24.56], [-1.72, 14.77, 25.88], [-1.67, 16.74, 27.33], [-1.71, 12.8, 7.33], [3.41, 11.81, 8.74], [3.41, 13.79, 10.15], [-1.71, 12.81, 13.06], [3.41, 11.82, 14.46], [3.41, 13.79, 15.87], [-1.71, 12.81, 18.78], [3.41, 11.82, 20.19], [3.41, 13.79, 21.59], [-1.68, 12.8, 24.5], [3.47, 11.8, 25.95], [3.43, 13.76, 27.35], [3.41, 15.75, 7.33], [1.7, 14.76, 8.74], [1.7, 16.74, 10.15], [3.41, 15.76, 13.06], [1.71, 14.78, 14.46], [1.71, 16.75, 15.87], [3.41, 15.76, 18.78], [1.71, 14.78, 20.19], [1.71, 16.75, 21.59], [3.38, 15.75, 24.55], [1.76, 14.71, 25.93], [1.73, 16.74, 27.43], [-0.59, 16.81, 46.08], [1.69, 2.61, 46.46], [1.93, 0.94, 45.1], [5.34, 0.76, 45.05], [0.24, 0.35, 43.82], [3.65, 1.54, 43.64], [0.14, 1.53, 41.83], [3.56, 0.36, 41.64], [5.25, 0.83, 40.41], [1.84, 0.87, 40.39], [2.3, 2.6, 39.19], [-2.19, 16.8, 39.01], [1.21, 2.52, 37.14], [-1.13, 16.72, 36.95], [1.83, 0.73, 35.76], [5.25, 0.76, 35.73], [3.54, 1.22, 34.49], [0.15, 0.04, 34.3], [3.65, 0.04, 32.49], [0.32, 1.19, 32.29], [5.37, 0.83, 31.12], [1.99, 0.69, 30.94], [-2.06, 16.67, 29.85], [2.82, 2.52, 29.66], [2.82, 6.17, 46.08], [1.69, 9.7, 46.46], [1.93, 8.03, 45.1], [-1.48, 7.85, 45.05], [0.24, 7.44, 43.82], [3.65, 8.63, 43.64], [0.14, 8.62, 41.83], [3.56, 7.45, 41.64], [5.25, 7.92, 40.41], [1.84, 7.96, 40.39], [2.3, 9.69, 39.19], [1.22, 6.16, 39.01], [1.21, 9.62, 37.14], [2.29, 6.08, 36.95], [1.83, 7.83, 35.76], [5.25, 7.85, 35.73], [3.54, 8.31, 34.48], [0.13, 7.13, 34.29], [3.55, 7.15, 32.45], [0.13, 8.28, 32.26], [5.25, 7.85, 30.99], [1.84, 7.82, 30.98], [1.53, 6.1, 29.72], [2.52, 9.72, 29.7], [6.24, 2.62, 46.08], [5.11, 6.15, 46.46], [5.34, 4.48, 45.1], [1.93, 4.3, 45.05], [3.65, 3.9, 43.82], [0.24, 5.08, 43.64], [3.55, 5.08, 41.83], [0.14, 3.9, 41.64], [1.83, 4.38, 40.41], [5.26, 4.41, 40.39], [-1.11, 6.15, 39.19], [4.63, 2.62, 39.01], [4.62, 6.07, 37.14], [5.7, 2.53, 36.95], [5.25, 4.28, 35.76], [1.83, 4.3, 35.73], [0.15, 4.75, 34.49], [3.54, 3.6, 34.3], [0.31, 3.57, 32.49], [3.57, 4.79, 32.31], [1.94, 4.31, 30.96], [5.36, 4.28, 31.18], [5.16, 2.6, 29.88], [-0.83, 5.98, 29.68], [2.82, 13.26, 46.08], [1.69, 16.79, 46.46], [1.93, 15.12, 45.1], [-1.48, 14.94, 45.05], [0.24, 14.54, 43.82], [3.65, 15.72, 43.64], [0.14, 15.71, 41.83], [3.56, 14.54, 41.64], [-1.58, 15.01, 40.41], [1.84, 15.05, 40.39], [2.3, 16.78, 39.19], [1.22, 13.26, 39.01], [1.21, 16.71, 37.14], [2.29, 13.17, 36.95], [1.83, 14.92, 35.76], [-1.58, 14.94, 35.73], [3.56, 15.41, 34.5], [0.13, 14.22, 34.31], [3.67, 14.22, 32.5], [0.2, 15.41, 32.31], [-1.45, 14.93, 30.99], [1.94, 14.89, 31.08], [1.72, 13.12, 29.89], [2.39, 16.73, 29.7], [-0.59, 9.71, 46.08], [-1.72, 13.24, 46.46], [-1.49, 11.57, 45.1], [1.93, 11.4, 45.05], [3.65, 10.99, 43.82], [0.24, 12.18, 43.64], [3.55, 12.17, 41.83], [0.14, 11.0, 41.64], [1.83, 11.47, 40.41], [-1.57, 11.51, 40.39], [-1.11, 13.24, 39.19], [4.63, 9.71, 39.01], [-2.2, 13.16, 37.14], [-1.13, 9.62, 36.95], [-1.58, 11.37, 35.76], [1.83, 11.4, 35.73], [0.13, 11.85, 34.49], [3.56, 10.67, 34.32], [0.19, 10.63, 32.5], [3.74, 11.86, 32.34], [1.96, 11.44, 31.22], [-1.45, 11.33, 30.97], [4.89, 9.62, 29.77], [-0.61, 13.13, 29.69]], "largest_force_eV_per_A": 0.04}, "notes_on_the_results": {"warnings": ["The joined cell has next to no gap in r²SCAN, so the offsets depend on how the states there are filled."]}, "run_times": ["structure search with the learned potential PET-MAD and D3 (264 atoms): 605 s on 16 vCPUs (AMD EPYC).", "r²SCAN+rVV10 potentials and edges of a bulk crystal in our DFT code, 2 runs (3 to 24 atoms): 7 to 9 s each on 16 vCPUs (AMD EPYC, Intel Xeon).", "HSE06 band edges of a bulk crystal in our DFT code (3 atoms): 12 s on 16 vCPUs (Intel Xeon).", "HSE06 band edges of a bulk crystal in our DFT code (24 atoms): 18 s on 60 vCPUs (AMD EPYC).", "r²SCAN+rVV10 relaxation of a slab in our DFT code (264 atoms): 749 s on 60 vCPUs (Intel Xeon).", "r²SCAN+rVV10 single point of a slab in our DFT code (264 atoms): 235 s on 60 vCPUs (AMD EPYC).", "r²SCAN+rVV10 relaxation of a slab in our DFT code, 2 runs (120 to 144 atoms): 66 to 337 s each on 16 vCPUs (Intel Xeon).", "r²SCAN+rVV10 single point of a slab in our DFT code, 2 runs (120 to 144 atoms): 59 to 177 s each on 16 vCPUs (Intel Xeon)."]}